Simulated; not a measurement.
{"reaction": "Ti(CH3)Cl3 + HN(CH3)2 → Ti(N(CH3)2)Cl3 + CH4", "what": "Protolysis in the gas: the N(CH3)2 of HN(CH3)2 takes the place of CH3 on Ti, and that leaves with its H.", "about": "One reaction of two uncharged molecules in the gas. The first is a precursor for atomic layer or chemical vapour deposition, a fragment of one or the product of its earlier exchanges, and the other a co-reactant, etchant, by-product or radical that it may meet. Such reactions run where doses overlap, and are only analogues of those on a surface. The reaction was listed by rule, so the same pair may react faster in another way, and its molecules may never have been made. Each is taken as a monomer, though some, such as BH3 and many of Al's, dimerise. Formulas show which atoms are joined, and no multiple bonds.", "method": {"program": "PySCF 2.15.1, in Gaussian basis sets with density fitting. Elements beyond Kr have scalar-relativistic core potentials, and lighter ones no relativity.", "search": "The learned potential OrbMol-v2 searched each molecule's shapes, conformers and spins. It sought the path from random guesses with the bonds half made, and by drawing the free molecules together, and followed each saddle down on both sides. Isomers of one complex are taken to interconvert freely.", "structures": "The lowest few forms of each molecule and the lowest path's saddles were relaxed in ωB97X-D3(BJ), in def2-TZVP with def2-SVP on C and H. So were that path's intermediates, and the reactants' complex and the deepest one where the potential binds them by over 34 kJ/mol, in one whole spin. That functional also gave the harmonic vibrations (by finite differences), the dipoles, the Mayer bond orders and the Hirshfeld charges, whose free atoms are spherical, spin-restricted Hartree–Fock ones.", "energies": "Single points on those structures in def2-TZVPD, with no counterpoise correction. ωB97M-V is the main method, and each molecule has the spin that is lowest in it. Open shells are unrestricted, and so is a singlet saddle, pair's complex or molecule with a partly filled d shell, where ωB97X-D3(BJ) finds that lower. Those states were tested for stability only in that functional, from which the others start. The d⁰ molecules of Cr, Ru and Os were tested too, unless a doubt says otherwise, but are taken as open shells only where all four functionals prefer that by 8 kJ/mol or more, since exact exchange favours it. Other singlet molecules are restricted and untested. r²SCAN has no exact exchange, and usually puts barriers too low. Spin–orbit coupling is left out, but for the levels of free O, OH and halogen atoms, which are from separate first-order PBE0 runs in our DFT code.", "CCSD(T)": "On restricted Hartree–Fock orbitals with a frozen core, in def2-TZVPP, plus MP2's change on going to def2-QZVPP. It isn't extrapolated to a complete basis. Transition metals' outer s and p shells, and the d shells of Ga to Br and In to I, are correlated in these valence bases with no counterpoise correction, which overbinds their saddles and complexes (by up to 26 kJ/mol, or 39%, in a few tests in MP2).", "thermal_terms": "Ideal gases at 1 bar, of rigid rotors with unscaled harmonic vibrations, each in one conformer. The entropy of modes under about 100 cm⁻¹ is damped by Grimme's formula. All the methods share these terms.", "rates": "Transition-state theory from the free reactants over each saddle, with Eckart's tunnelling. That is in series with their meeting, as hard spheres 5 Å across, and with the products' parting, by detailed balance with such a meeting (or for a single product, with its falling apart at kT/h). They're forward rates, in the limit of high pressure, with any complex in a steady state. An error of 10 kJ/mol changes one eightfold at 300 °C. The shared entropies' error can be tenfold too, and isn't in the spread."}, "known_errors": ["Against measurements on small molecules, ωB97M-V missed three of our five marks. Its reaction enthalpies are off by 7 kJ/mol on average (8%) in 27 cases with no transition metal, which passed, and by 20 (24%) in 14 with one, which missed. Its 16 rates of abstraction are off threefold on average, which passed. Its 12 other rates are off twentyfold, and their changes between like cases by 106%, which missed. The worst are its only two of transition metals: Ti(NMe2)4 with NH3 is ten million times too slow, for no known reason, and Fe(CO)4 with H2, which changes spin, 20,000 times too fast. Its 20 activation energies are off by 7 kJ/mol (42%), which missed. In that order CCSD(T), which lacks that Ti case, is off by 6%, 16%, elevenfold, eightfold and 21%. Four more cases have no calculated rate. Nearly all the rates are of silanes and germanes, and none is of Mo, W, Ru, Rh or Ir, nor of an exchange between centres, a silylation, an addition to an oxo or a transfer of O.", "In 47 random cases with a rate, most of them small, a separate search from other random starts gave one over ten times higher in 1 (2%), by 300,000 times, and over ten times lower in 2.", "DFT refines only the potential's lowest saddle for a stage, unless that fails. "], "molecules": {"Ti(CH3)Cl3": {"spin": "singlet", "reacting_bonds": ["Ti–C 2.01 Å, order 1.20"], "dipole_D": 1.74, "symmetry_number": 3}, "HN(CH3)2": {"spin": "singlet", "reacting_bonds": ["H–N 1.01 Å, order 0.98"], "dipole_D": 1.07, "symmetry_number": 1}, "Ti(N(CH3)2)Cl3": {"spin": "singlet", "reacting_bonds": ["Ti–N 1.81 Å, order 1.24"], "dipole_D": 4.41, "symmetry_number": 1}, "CH4": {"spin": "singlet", "reacting_bonds": ["H–C 1.10 Å, order 1.00"], "dipole_D": 0.0, "symmetry_number": 12}}, "reaction_enthalpy_at_298_K_kJ_mol": {"ωB97M-V": -123.7, "PW6B95-D3(BJ)": -131.7, "PBE0-D3(BJ)": -129.3, "r²SCAN-D4": -136.7, "CCSD(T)": -138.3, "range": "14.6 kJ/mol, 11% of their mean size", "signs": "agree"}, "of_which_zero_point_kJ_mol": -1.4, "reaction_entropy_at_298_K_J_mol_K": -25.4, "ωB97M-V_reaction_free_energy_at_1_bar_kJ_mol": {"100 °C": -113.6, "200 °C": -110.3, "300 °C": -106.7, "400 °C": -103.1}, "paths": [{"whole_spin": "singlet", "tries": 128, "path": "The lowest found. A lower one may exist.", "stages": [{"saddle_between": "the reactants' complex and the products' complex, by descents on the potential, whose saddle is like this one", "imaginary_mode_cm-1": "1605i", "enthalpy_over_the_free_reactants_at_298_K_kJ_mol": {"ωB97M-V": 59.1, "PW6B95-D3(BJ)": 52.3, "PBE0-D3(BJ)": 38.6, "r²SCAN-D4": 32.7, "CCSD(T)": 47.5, "range": "26.4 kJ/mol, 57% of their mean size", "signs": "agree"}, "of_which_zero_point_kJ_mol": -4.4, "entropy_at_298_K_J_mol_K": -171.4, "parting": ["Ti–C 2.35 Å, order 0.64", "H–N 1.29 Å, order 0.36"], "forming": ["Ti–N 1.99 Å, order 0.72", "H–C 1.41 Å, order 0.46"], "other_bonds_between_the_two": ["Ti–H 1.92 Å, order 0.22"], "charge_on_the_first_reactants_atoms_e": -0.16, "structure_Å": "Ti 0.00 0.00 0.00; C -0.98 -0.94 -1.93; H -2.00 -0.60 -2.15; H -0.46 -1.21 -2.87; H -1.05 -1.87 -1.34; Cl 0.82 1.41 1.52; Cl 1.49 -1.60 0.05; Cl -1.97 -0.32 0.94; C -0.63 2.43 -1.47; H -0.61 2.94 -2.45; H -0.40 3.16 -0.67; H -1.64 2.04 -1.30; N 0.33 1.33 -1.45; H -0.22 0.25 -1.89; C 1.71 1.69 -1.72; H 1.80 2.16 -2.71; H 2.34 0.79 -1.71; H 2.10 2.38 -0.95"}], "lowest_complexes_found": [{"what": "the reactants' complex", "enthalpy_over_the_free_reactants_at_298_K_kJ_mol": {"ωB97M-V": -72.5, "PW6B95-D3(BJ)": -70.2, "PBE0-D3(BJ)": -70.2, "r²SCAN-D4": -67.9, "range": "4.6 kJ/mol, 7% of their mean size", "signs": "agree"}, "entropy_at_298_K_J_mol_K": -172.8, "parting": ["Ti–C 2.05 Å, order 1.16", "H–N 1.02 Å, order 0.94"], "forming": ["Ti–N 2.30 Å, order 0.40", "H–C 2.89 Å, order 0.00"], "charge_on_the_first_reactants_atoms_e": -0.24}]}], "rates": {"°C": [100, 200, 300, 400], "log10_rate_constant_cm3_per_molecule_and_s": {"ωB97M-V": [-22.8, -21.3, -20.2, -19.4], "PW6B95-D3(BJ)": [-21.9, -20.6, -19.6, -18.9], "PBE0-D3(BJ)": [-20.0, -19.1, -18.4, -17.8], "r²SCAN-D4": [-19.3, -18.5, -17.9, -17.4], "CCSD(T)": [-21.2, -20.1, -19.2, -18.5], "range": [3.5, 2.8, 2.3, 2.0]}, "ωB97M-V_log10_chance_per_collision": [-13.4, -11.9, -10.9, -10.1], "ωB97M-V_limited_at_300_°C_by": "a saddle", "ωB97M-V_tunnelling_factor_at_the_highest_saddle": [7.7, 3.1, 2.1, 1.7]}, "run_times": ["search over shapes, conformers and spins, with the learned potential OrbMol-v2, 4 runs (5 to 13 atoms): 9 to 34 s each on 4 vCPUs (AMD EPYC, Intel Xeon).", "ωB97X-D3(BJ) relaxations and vibrations, and single points in four functionals, in PySCF, 2 runs (8 to 13 atoms): 237 to 656 s each on 8 vCPUs (AMD EPYC).", "ωB97X-D3(BJ) relaxations and vibrations, and single points in four functionals, in PySCF, 2 runs (5 to 10 atoms): 15 to 95 s each on 4 vCPUs (AMD EPYC).", "search for a reaction's path, with the learned potential OrbMol-v2, 2 runs (18 atoms): 561 to 577 s each on 16 vCPUs (AMD EPYC).", "ωB97X-D3(BJ) saddle search and vibrations, and single points in four functionals, in PySCF (18 atoms): 1,565 s on 8 vCPUs (AMD EPYC).", "ωB97X-D3(BJ) relaxation of a complex, its vibrations, and single points in four functionals, in PySCF (18 atoms): 1,628 s on 8 vCPUs (Intel Xeon).", "CCSD(T) in a triple-zeta basis, and MP2 in that and a quadruple-zeta one, in PySCF (18 atoms): 4,691 s on 32 vCPUs (AMD EPYC).", "CCSD(T) in a triple-zeta basis, and MP2 in that and a quadruple-zeta one, in PySCF (8 atoms): 796 s on 8 vCPUs (AMD EPYC).", "CCSD(T) in a triple-zeta basis, and MP2 in that and a quadruple-zeta one, in PySCF, 2 runs (5 to 10 atoms): 7 to 91 s each on 4 vCPUs (AMD EPYC).", "CCSD(T) in a triple-zeta basis, and MP2 in that and a quadruple-zeta one, in PySCF (13 atoms): 3,004 s on 16 vCPUs (AMD EPYC)."]}